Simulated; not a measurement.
{"series": "Reactions of MoO2(acac)2 in the gas: addition at Mo–O", "what_changes": "the other molecule", "about": "These values are gathered from the members' own records, and the series may have further members that aren't given here. A pair of members is compared in the methods that have both. The methods disagree on it if two put it in opposite orders, each by more than any stated margin, and it's otherwise too close to tell if one is within that margin. Signs are counted likewise. A percentage is null where the mean size is within the margin. Agreement between methods doesn't show that they're right.", "quantities": [{"quantity": "the enthalpy of the fastest path's highest saddle over the free reactants at 298 K, in kJ/mol", "methods_and_checks": ["Single points in def2-TZVPD in PySCF, on ωB97X-D3(BJ) structures (or in a few cases ωB97X-V's) that the learned potential OrbMol-v2 proposed, with harmonic thermal terms. Each is one reaction of free molecules in the gas, which was listed by rule, and the pair may react faster in another way. Against measurements on small molecules, ωB97M-V missed three of our five marks. Its reaction enthalpies are off by 7 kJ/mol on average (8%) in 27 cases with no transition metal, which passed, and by 20 (24%) in 14 with one, which missed. Its 16 rates of abstraction are off threefold on average, which passed. Its 12 other rates are off twentyfold, and their changes between like cases by 106%, which missed. The worst are its only two of transition metals: Ti(NMe2)4 with NH3 is ten million times too slow, for no known reason, and Fe(CO)4 with H2, which changes spin, 20,000 times too fast. Its 20 activation energies are off by 7 kJ/mol (42%), which missed. In that order CCSD(T), which lacks that Ti case, is off by 6%, 16%, elevenfold, eightfold and 21%. Four more cases have no calculated rate. Nearly all the rates are of silanes and germanes, and none is of Mo, W, Ru, Rh or Ir, nor of an exchange between centres, a silylation, an addition to an oxo or a transfer of O."], "members": [{"member": "MoO2(acac)2 + BCl3 → MoO(BCl2O)(acac)2Cl (acac is acetylacetonate, C5H7O2)", "note": "Its own record has doubts.", "ωB97M-V": -8.6, "PW6B95-D3(BJ)": -10.1, "PBE0-D3(BJ)": -11.8, "r²SCAN-D4": -21.6}, {"member": "MoO2(acac)2 + BH3 → MoH(O)(BH2O)(acac)2 (acac is acetylacetonate, C5H7O2)", "note": "Its own record has doubts.", "ωB97M-V": -34.2, "PW6B95-D3(BJ)": -42.6, "PBE0-D3(BJ)": -45.2, "r²SCAN-D4": -45.1}, {"member": "MoO2(acac)2 + CH3OH → MoO(CH3O)(acac)2(OH) (acac is acetylacetonate, C5H7O2)", "note": "Its own record has doubts.", "ωB97M-V": 94.1, "PW6B95-D3(BJ)": 95.4, "PBE0-D3(BJ)": 89.5, "r²SCAN-D4": 65.3}, {"member": "MoO2(acac)2 + H2 → MoH(O)(acac)2(OH) (acac is acetylacetonate, C5H7O2)", "note": "Its own record has doubts.", "ωB97M-V": 214.8, "PW6B95-D3(BJ)": 211.7, "PBE0-D3(BJ)": 202.7, "r²SCAN-D4": 195.5}, {"member": "MoO2(acac)2 + H2O → MoO(acac)2(OH)2 (acac is acetylacetonate, C5H7O2)", "note": "Its own record has doubts.", "ωB97M-V": 110.8, "PW6B95-D3(BJ)": 112.3, "PBE0-D3(BJ)": 107.1, "r²SCAN-D4": 85.1}, {"member": "MoO2(acac)2 + HCl → MoO(acac)2(OH)Cl (acac is acetylacetonate, C5H7O2)", "note": "Its own record has doubts.", "ωB97M-V": 70.3, "PW6B95-D3(BJ)": 65.7, "PBE0-D3(BJ)": 62.9, "r²SCAN-D4": 48.2}, {"member": "MoO2(acac)2 + HI → MoO(acac)2(OH)I (acac is acetylacetonate, C5H7O2)", "note": "Its own record has doubts.", "ωB97M-V": 59.8, "PW6B95-D3(BJ)": 50.9, "PBE0-D3(BJ)": 43.3, "r²SCAN-D4": 31.8}, {"member": "MoO2(acac)2 + N2H4 → MoO(NH2NH)(acac)2(OH) (acac is acetylacetonate, C5H7O2)", "note": "Its own record has doubts.", "ωB97M-V": 108.7, "PW6B95-D3(BJ)": 106.4, "PBE0-D3(BJ)": 98.2, "r²SCAN-D4": 77.3}, {"member": "MoO2(acac)2 + NH3 → MoO(acac)2(NH2)(OH) (acac is acetylacetonate, C5H7O2)", "note": "Its own record has doubts.", "ωB97M-V": 133.8, "PW6B95-D3(BJ)": 134.8, "PBE0-D3(BJ)": 127.1, "r²SCAN-D4": 111.6}, {"member": "MoO2(acac)2 + SiH2Cl2 → MoO(SiH2ClO)(acac)2Cl (acac is acetylacetonate, C5H7O2)", "note": "Its own record has doubts.", "ωB97M-V": 47.4, "PW6B95-D3(BJ)": 41.5, "PBE0-D3(BJ)": 46.2, "r²SCAN-D4": 32.6}, {"member": "MoO2(acac)2 + SiH4 → MoH(O)(SiH3O)(acac)2 (acac is acetylacetonate, C5H7O2)", "note": "Its own record has doubts.", "ωB97M-V": 124.5, "PW6B95-D3(BJ)": 115.3, "PBE0-D3(BJ)": 116.1, "r²SCAN-D4": 107.4}], "agreement": {"margin": 4.0, "all methods": {"on_each_member's_sign": {"agree": 11, "disagree": 0}, "on_each_pair's_order": {"agree": 52, "disagree": 0, "too_close_to_tell": 3}}, "PW6B95-D3(BJ) against ωB97M-V": {"on_each_member's_sign": {"agree": 11, "disagree": 0}, "on_each_pair's_order": {"agree": 53, "disagree": 0, "too_close_to_tell": 2}, "mean_difference": -3.65, "mean_absolute_difference_as_percent_of_the_mean_size": 4.7, "mean_absolute_difference_in_changes_between_members_as_percent_of_their_mean_size": 6.1}, "PBE0-D3(BJ) against ωB97M-V": {"on_each_member's_sign": {"agree": 11, "disagree": 0}, "on_each_pair's_order": {"agree": 53, "disagree": 0, "too_close_to_tell": 2}, "mean_difference": -7.75, "mean_absolute_difference_as_percent_of_the_mean_size": 8.5, "mean_absolute_difference_in_changes_between_members_as_percent_of_their_mean_size": 6.7}, "r²SCAN-D4 against ωB97M-V": {"on_each_member's_sign": {"agree": 11, "disagree": 0}, "on_each_pair's_order": {"agree": 53, "disagree": 0, "too_close_to_tell": 2}, "mean_difference": -21.2, "mean_absolute_difference_as_percent_of_the_mean_size": 23.2, "mean_absolute_difference_in_changes_between_members_as_percent_of_their_mean_size": 10.3}}}, {"quantity": "the reaction's enthalpy at 298 K, in kJ/mol", "methods_and_checks": ["Single points in def2-TZVPD in PySCF, on ωB97X-D3(BJ) structures (or in a few cases ωB97X-V's) that the learned potential OrbMol-v2 proposed, with harmonic thermal terms. Each is one reaction of free molecules in the gas, which was listed by rule, and the pair may react faster in another way. Against measurements on small molecules, ωB97M-V missed three of our five marks. Its reaction enthalpies are off by 7 kJ/mol on average (8%) in 27 cases with no transition metal, which passed, and by 20 (24%) in 14 with one, which missed. Its 16 rates of abstraction are off threefold on average, which passed. Its 12 other rates are off twentyfold, and their changes between like cases by 106%, which missed. The worst are its only two of transition metals: Ti(NMe2)4 with NH3 is ten million times too slow, for no known reason, and Fe(CO)4 with H2, which changes spin, 20,000 times too fast. Its 20 activation energies are off by 7 kJ/mol (42%), which missed. In that order CCSD(T), which lacks that Ti case, is off by 6%, 16%, elevenfold, eightfold and 21%. Four more cases have no calculated rate. Nearly all the rates are of silanes and germanes, and none is of Mo, W, Ru, Rh or Ir, nor of an exchange between centres, a silylation, an addition to an oxo or a transfer of O."], "members": [{"member": "MoO2(acac)2 + BH3 → MoH(O)(BH2O)(acac)2 (acac is acetylacetonate, C5H7O2)", "note": "Its own record has doubts.", "ωB97M-V": -68.3, "PW6B95-D3(BJ)": -63.5, "PBE0-D3(BJ)": -61.7, "r²SCAN-D4": -60.0}, {"member": "MoO2(acac)2 + CH3OH → MoO(CH3O)(acac)2(OH) (acac is acetylacetonate, C5H7O2)", "note": "Its own record has doubts.", "ωB97M-V": 14.4, "PW6B95-D3(BJ)": 11.7, "PBE0-D3(BJ)": 4.8, "r²SCAN-D4": -5.9}, {"member": "MoO2(acac)2 + H2 → MoH(O)(acac)2(OH) (acac is acetylacetonate, C5H7O2)", "note": "Its own record has doubts.", "ωB97M-V": 73.0, "PW6B95-D3(BJ)": 83.1, "PBE0-D3(BJ)": 76.9, "r²SCAN-D4": 87.2}, {"member": "MoO2(acac)2 + HCl → MoO(acac)2(OH)Cl (acac is acetylacetonate, C5H7O2)", "note": "Its own record has doubts.", "ωB97M-V": 13.6, "PW6B95-D3(BJ)": 6.5, "PBE0-D3(BJ)": -1.4, "r²SCAN-D4": -4.3}, {"member": "MoO2(acac)2 + HI → MoO(acac)2(OH)I (acac is acetylacetonate, C5H7O2)", "note": "Its own record has doubts.", "ωB97M-V": 18.9, "PW6B95-D3(BJ)": 5.4, "PBE0-D3(BJ)": -2.0, "r²SCAN-D4": 4.0}, {"member": "MoO2(acac)2 + N2H4 → MoO(NH2NH)(acac)2(OH) (acac is acetylacetonate, C5H7O2)", "note": "Its own record has doubts.", "ωB97M-V": -12.9, "PW6B95-D3(BJ)": -9.3, "PBE0-D3(BJ)": -15.0, "r²SCAN-D4": -17.6}, {"member": "MoO2(acac)2 + NH3 → MoO(acac)2(NH2)(OH) (acac is acetylacetonate, C5H7O2)", "note": "Its own record has doubts.", "ωB97M-V": 52.5, "PW6B95-D3(BJ)": 49.4, "PBE0-D3(BJ)": 42.4, "r²SCAN-D4": 41.5}, {"member": "MoO2(acac)2 + Si2H6 → MoO(SiH3O)(SiH3)(acac)2 (acac is acetylacetonate, C5H7O2)", "note": "Its own record has doubts.", "ωB97M-V": -59.0, "PW6B95-D3(BJ)": -47.4, "PBE0-D3(BJ)": -29.9, "r²SCAN-D4": -21.3}, {"member": "MoO2(acac)2 + SiH2Cl2 → MoO(SiH2ClO)(acac)2Cl (acac is acetylacetonate, C5H7O2)", "note": "Its own record has doubts.", "ωB97M-V": -5.3, "PW6B95-D3(BJ)": -11.3, "PBE0-D3(BJ)": -9.3, "r²SCAN-D4": -11.0}, {"member": "MoO2(acac)2 + SiH4 → MoH(O)(SiH3O)(acac)2 (acac is acetylacetonate, C5H7O2)", "note": "Its own record has doubts.", "ωB97M-V": -22.9, "PW6B95-D3(BJ)": -15.9, "PBE0-D3(BJ)": -12.3, "r²SCAN-D4": -10.0}], "agreement": {"margin": 4.0, "all methods": {"on_each_member's_sign": {"agree": 7, "disagree": 2, "too_close_to_tell": 1}, "on_each_pair's_order": {"agree": 38, "disagree": 2, "too_close_to_tell": 5}}, "PW6B95-D3(BJ) against ωB97M-V": {"on_each_member's_sign": {"agree": 10, "disagree": 0}, "on_each_pair's_order": {"agree": 41, "disagree": 1, "too_close_to_tell": 3}, "mean_difference": 0.47, "mean_absolute_difference_as_percent_of_the_mean_size": 20.4, "mean_absolute_difference_in_changes_between_members_as_percent_of_their_mean_size": 18.7}, "PBE0-D3(BJ) against ωB97M-V": {"on_each_member's_sign": {"agree": 8, "disagree": 0, "too_close_to_tell": 2}, "on_each_pair's_order": {"agree": 40, "disagree": 1, "too_close_to_tell": 4}, "mean_difference": -1.15, "mean_absolute_difference_as_percent_of_the_mean_size": 32.8, "mean_absolute_difference_in_changes_between_members_as_percent_of_their_mean_size": 32.0}, "r²SCAN-D4 against ωB97M-V": {"on_each_member's_sign": {"agree": 7, "disagree": 2, "too_close_to_tell": 1}, "on_each_pair's_order": {"agree": 41, "disagree": 1, "too_close_to_tell": 3}, "mean_difference": -0.14, "mean_absolute_difference_as_percent_of_the_mean_size": 43.3, "mean_absolute_difference_in_changes_between_members_as_percent_of_their_mean_size": 40.0}}}]}